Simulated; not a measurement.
{"formula": "Mg4P2O", "space_group": "I4/mmm", "property": "Bader charges", "method": {"name": "r²SCAN, with Bader's analysis of the density", "program": "our DFT code", "known_error": "In our tests on over 100 crystals, our DFT code's and VASP's mean charges of an element differed by 0.01 e in the median, and by about 0.3 e at most, in perchlorates, where our DFT code's match a calculation with all the electrons."}, "notes": ["A Bader charge is not an oxidation state: in a salt it's usually smaller, and in an alloy it also counts how the atoms share the space.", "Our own script averages the atoms' charges, and gives any maximum of the density on a bond between two like atoms of a non-metal or metalloid to those atoms.", "The remaining notes are on the crystal's structure and ground state.", "The gap in r²SCAN is typically 20 to 30% too narrow, by our tests."], "structure": {"cell": {"a": 4.018, "c": 13.427}, "sites": [["Mg", "4c", 0, 0.5, 0], ["Mg", "4e", 0, 0, 0.171], ["P", "4e", 0, 0, 0.3614], ["O", "2a", 0, 0, 0]], "relaxed_in": "r²SCAN", "starting_structure": "a guess, made by putting other elements into another crystal's structure, and relaxing or resizing it with learned potentials"}, "values": {"mean_charges_e": {"Mg": 1.68, "P": -2.45, "O": -1.82}, "mean_basin_volumes_Å3": {"Mg": 5.6, "P": 35.8, "O": 14.5}}, "ground_state": {"method": "r²SCAN", "program": "our DFT code", "energy_above_hull_meV_per_atom": 94, "magnetic_order": "none"}, "run_times": {"this_property": ["Our DFT code, r²SCAN single point with Bader charges (7 atoms, 400 k-points): 7 s on 4 vCPUs (AMD EPYC)."]}}